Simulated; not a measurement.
{"material": "Pnnm RuAs₂(010) on R3m InSe(0001)", "family": "junctions of semiconductors and insulators", "design": {"substrate": "InSe R3m", "film": "RuAs2", "fit": 1}, "method": "One abrupt interface between two stoichiometric slabs in vacuum, at 0 K, with the film strained to the substrate. Indices are on the axes of each space group's standard setting. Each crystal was relaxed beforehand in r²SCAN+rVV10 in VASP. The learned potential PET-MAD ranked its faces and endings, and with D3 chose the arrangement, and but for magnetic metals and some other magnets set the film's thinning and inner displacements and each slab's far face, which DFT holds as they are. r²SCAN+rVV10 in our DFT code (PAW, 480 eV, dipole correction) relaxed up to 6 Å on each side of the interface, and the same atoms of each slab alone, for up to three pairs of endings. The values are those of the pair with the highest work of separation less the cost of its two cuts, which is the potential's less what the bare slabs gain in DFT. Band edges are those of the unstrained bulk crystals in HSE06, plus any spin–orbit shift from r²SCAN in VASP, lined up by the atoms' potentials in each slab's middle, and followed to the interface along any field there.", "check_against_measurements": {"summary": "The valence offsets were compared with published measurements on 103 pairs, whatever face was measured, and the conduction offsets on 40, many of them derived from measured gaps. They were 0.91 and 0.93 eV off (root mean square). Half of the valence offsets were within 0.38 eV, but 19 missed by over 1 eV, and the worst by 3.9 eV. Sorted afterwards, those with a face that is said to be made neutral by a partly filled plane, or with a warning of a field, did no better than predicting no change, and those with a gap of over 6 eV were about 1.2 eV off. The work and the dipole are unchecked. About a fifth of the library was added after this comparison: most of its magnets, ordered alloys and semimetals, every crystal of over 24 atoms, and those with Pr, Nd or a noble gas.", "properties": {"valence offset": {"bar": "missed, with a mean error in a change of 0.92 eV, against a bar of 0.35 and 1.76 for predicting no change", "least_change_taken_as_resolved": "0.95 eV"}, "conduction offset": {"bar": "missed, with a mean error in a change of 0.70 eV, against a bar of 0.35 and 1.42 for predicting no change", "least_change_taken_as_resolved": "0.95 eV"}}}, "known_limit": "Our DFT code often warns that a k-mesh, which is shifted off Γ, lacks the crystal's symmetry. For 107 bulk crystals with that warning, the HSE06 gaps were within 0.1 eV of VASP's. Its effect on the slabs is untested.", "warnings": ["Nothing tests how far the two crystals would react in time, or whether this interface could be grown. Other faces, endings or oxygen contents can give very different values."], "substrate": {"formula": "InSe", "space_group": "R3m", "lattice_lengths_A": [4.022, 4.022, 25.297], "face": "(0001)", "cells_in_the_ending": 1, "outer_planes_before_relaxing": "Se, In at 1.3 Å", "on_the_relaxed_bare_face": "each element's outermost atom lies at a depth of 0.0 Å for Se and 1.3 Å for In", "hse06_gap_eV": 1.12, "r2scan_rvv10_gap_without_spin_orbit_coupling_eV": 0.8, "spin_orbit_coupling_included": true, "bare_ionisation_energy_eV": 5.68, "bare_electron_affinity_eV": 4.55}, "film": {"formula": "RuAs2", "space_group": "Pnnm", "lattice_lengths_A": [5.427, 6.193, 2.992], "face": "(010)", "cells_in_the_ending": 1, "outer_planes_before_relaxing": "As, Ru at 0.8 Å, As at 1.7 Å", "on_the_relaxed_bare_face": "each element's outermost atom lies at a depth of 0.0 Å for As and 1.0 Å for Ru", "note": "The lattice lengths are the unstrained crystal's, and the bare levels the strained film's.", "hse06_gap_eV": 1.0, "r2scan_rvv10_gap_without_spin_orbit_coupling_eV": 0.62, "spin_orbit_coupling_included": true, "bare_ionisation_energy_eV": 5.88, "bare_electron_affinity_eV": 4.89}, "fit": "6 cells of RuAs₂(010) on 7 of InSe(0001), with [10-3] along [41-50], in 98.1 Å² and 228 atoms; the film is strained by +2.7% and −2.0% in the plane and +0.4% along its normal", "values": {"valence_offset_eV": -0.14, "conduction_offset_eV": -0.27, "work_of_separation_J_per_m2": 0.26, "shortest_distance_across_A": 3.25, "interface_dipole_eV": 0.06, "alignment": "between types I and II, as the two valence edges are nearly level"}, "standard_errors": {}, "definitions": {"valence_offset_eV": "The film's valence edge less the substrate's.", "conduction_offset_eV": "The film's conduction edge less the substrate's.", "work_of_separation_J_per_m2": "The energy to part the interface into two relaxed slabs, with the film still strained.", "shortest_distance_across_A": "The shortest distance between an atom of the substrate and one of the film.", "interface_dipole_eV": "How far joining raises the film's levels against the substrate's, from where a common vacuum level puts them."}, "search": ["the learned potential PET-MAD, with D3's dispersion, relaxed 32 placings, and has a work of separation of 0.33 J/m² for this one", "InSe ends, before relaxing and in one cell of its face, in Se, In at 1.3 Å", "RuAs₂ ends, before relaxing and in one cell of its face, in As, Ru at 0.8 Å, As at 1.7 Å"], "other_endings": [], "bonding": "shortest distance across 3.25 Å (As–Se, the film's atom first); contacts within 1.17 times their covalent radii and 0.7 Å of both atoms' shortest: none", "structure": {"cell_A": [[-2.011, 10.449, 0.0], [-8.044, -6.966, 0.0], [0.0, 0.0, 64.0]], "symbols": "Se In In Se Se In In Se Se In In Se Se In In Se Se In In Se Se In In Se Se In In Se Se In In Se Se In In Se Se In In Se Se In In Se Se In In Se Se In In Se Se In In Se Se In In Se Se In In Se Se In In Se Se In In Se Se In In Se Se In In Se Se In In Se As Ru As As Ru As As Ru As As Ru As As Ru As As Ru As As Ru As As Ru As As Ru As As Ru As As Ru As As Ru As As Ru As As Ru As As Ru As As Ru As As Ru As As Ru As As Ru As As Ru As As Ru As As Ru As As Ru As As Ru As As Ru As As Ru As As Ru As As Ru As As Ru As As Ru As As Ru As As Ru As As Ru As As Ru As As Ru As As Ru As As Ru As As Ru As As Ru As As Ru As As Ru As As Ru As As Ru As As Ru As As Ru As As Ru As As Ru As As Ru As", "substrate_atoms": 84, "positions_from_the_learned_potential_A": [[-4.02, 0.01, 7.77], [-6.03, -1.15, 9.04], [-6.03, -1.16, 11.84], [-4.02, 6.97, 13.11], [-6.03, -1.16, 16.21], [-4.02, -2.32, 17.48], [-4.02, -2.32, 20.27], [-6.03, -1.16, 21.54], [-4.02, -2.32, 24.64], [-6.04, -3.48, 25.88], [-8.08, -0.03, 28.7], [-4.04, -2.34, 29.89], [-6.03, 3.49, 7.77], [-8.04, 2.33, 9.04], [-8.04, 2.32, 11.84], [-4.02, 0.0, 13.11], [-8.04, 2.32, 16.21], [-6.03, 1.16, 17.48], [-6.03, 1.16, 20.27], [-8.04, 2.32, 21.54], [-6.03, 1.16, 24.64], [-8.05, -0.0, 25.91], [-2.02, 10.43, 28.76], [-6.04, 1.17, 29.9], [-2.01, 3.49, 7.77], [-4.02, 2.33, 9.04], [-4.02, 2.32, 11.84], [-0.0, 0.0, 13.11], [-4.02, 2.32, 16.21], [-2.01, 1.16, 17.48], [-2.01, 1.16, 20.27], [-4.02, 2.32, 21.54], [-2.01, 1.16, 24.64], [-4.02, 0.0, 25.9], [-6.06, 3.5, 28.65], [-2.04, 1.13, 30.06], [-4.02, 6.97, 7.77], [-6.03, 5.81, 9.04], [-6.03, 5.81, 11.84], [-2.01, 3.48, 13.11], [-6.03, 5.81, 16.21], [-4.02, 4.64, 17.48], [-4.02, 4.64, 20.27], [-6.03, 5.81, 21.54], [-4.02, 4.64, 24.64], [-6.03, 3.49, 25.88], [-6.07, -3.47, 28.65], [-4.06, 4.6, 29.98], [-6.03, -3.48, 7.77], [-8.04, -4.64, 9.04], [-8.04, -4.64, 11.84], [-6.03, 3.48, 13.11], [-8.04, -4.64, 16.21], [-8.04, 4.64, 17.48], [-8.04, 4.64, 20.27], [-8.04, -4.64, 21.54], [-8.04, 4.64, 24.64], [-0.0, 0.0, 25.93], [-1.99, 3.45, 28.77], [-8.03, 4.68, 29.96], [-8.04, 0.01, 7.77], [-2.01, 5.81, 9.04], [-2.01, 5.81, 11.84], [-6.03, -3.48, 13.11], [-2.01, 5.81, 16.21], [-8.04, -2.32, 17.48], [-8.04, -2.32, 20.27], [-2.01, 5.81, 21.54], [-8.04, -2.32, 24.64], [-2.01, 3.48, 25.94], [-3.99, 6.94, 28.72], [-8.02, -2.33, 30.04], [-8.04, -6.96, 7.77], [-2.01, -1.15, 9.04], [-2.01, -1.16, 11.84], [-8.04, 0.0, 13.11], [-2.01, -1.16, 16.21], [-2.01, 8.13, 17.48], [-2.01, 8.13, 20.27], [-2.01, -1.16, 21.54], [-2.01, 8.13, 24.64], [-4.02, 6.97, 25.92], [-4.0, 0.01, 28.67], [-2.0, 8.11, 30.06], [-7.08, -1.94, 56.23], [-7.37, -4.23, 55.3], [-1.68, 2.74, 54.57], [-6.73, -3.67, 53.12], [-2.39, 2.12, 52.29], [-8.12, -4.87, 51.46], [-7.11, -1.96, 50.03], [-7.42, -4.27, 49.19], [-1.71, 2.71, 48.36], [-6.74, -3.68, 46.92], [-2.4, 2.12, 46.08], [-8.12, -4.86, 45.25], [-7.11, -1.96, 43.81], [-7.42, -4.27, 42.97], [-1.71, 2.71, 42.14], [-6.74, -3.68, 40.7], [-2.4, 2.12, 39.86], [-8.12, -4.86, 39.03], [-7.12, -1.97, 37.6], [-7.42, -4.27, 36.77], [-1.7, 2.72, 35.92], [-6.72, -3.67, 34.49], [-2.34, 2.16, 33.72], [-8.09, -4.85, 32.81], [-3.06, 1.54, 56.23], [-3.35, -0.74, 55.3], [-5.7, -0.75, 54.57], [-2.71, -0.18, 53.12], [-6.41, -1.36, 52.29], [-4.1, -1.39, 51.46], [-3.08, 1.52, 50.03], [-3.4, -0.79, 49.19], [-5.73, -0.77, 48.36], [-2.71, -0.19, 46.92], [-6.42, -1.37, 46.08], [-4.1, -1.38, 45.25], [-3.08, 1.52, 43.81], [-3.4, -0.79, 42.97], [-5.73, -0.77, 42.14], [-2.71, -0.19, 40.7], [-6.42, -1.37, 39.86], [-4.1, -1.38, 39.03], [-3.09, 1.52, 37.6], [-3.4, -0.77, 36.77], [-5.73, -0.77, 35.93], [-2.67, -0.14, 34.51], [-6.38, -1.34, 33.73], [-4.06, -1.37, 32.89], [-5.07, -4.26, 56.23], [-7.37, 3.9, 55.3], [-7.71, -6.55, 54.57], [-6.73, 4.46, 53.12], [-0.38, -0.2, 52.29], [-8.12, 3.25, 51.46], [-5.09, -4.28, 50.03], [-7.42, 3.86, 49.19], [-7.74, -6.58, 48.36], [-6.74, 4.45, 46.92], [-0.39, -0.21, 46.08], [-8.12, 3.27, 45.25], [-5.09, -4.28, 43.81], [-7.42, 3.86, 42.97], [-7.74, -6.58, 42.14], [-6.74, 4.45, 40.7], [-0.39, -0.21, 39.86], [-8.12, 3.27, 39.03], [-5.11, -4.3, 37.61], [-7.42, 3.86, 36.77], [-7.74, -6.57, 35.94], [-6.7, 4.49, 34.5], [-0.33, -0.16, 33.75], [-8.11, 3.26, 32.89], [-1.05, -0.78, 56.23], [-3.35, 7.39, 55.3], [-3.69, -3.07, 54.57], [-2.71, 7.94, 53.12], [-4.4, -3.68, 52.29], [-4.1, 6.74, 51.46], [-1.07, -0.8, 50.03], [-3.4, 7.34, 49.19], [-3.72, -3.09, 48.36], [-2.71, 7.94, 46.92], [-4.41, -3.69, 46.08], [-4.1, 6.75, 45.25], [-1.07, -0.8, 43.81], [-3.4, 7.34, 42.97], [-3.72, -3.09, 42.14], [-2.71, 7.94, 40.7], [-4.41, -3.69, 39.86], [-4.1, 6.75, 39.03], [-1.09, -0.81, 37.61], [-3.4, 7.35, 36.77], [-3.72, -3.09, 35.95], [-2.7, 7.97, 34.5], [-4.36, -3.64, 33.76], [-4.08, 6.79, 32.84], [-5.07, 3.86, 56.23], [-5.36, 1.58, 55.3], [-7.71, 1.58, 54.57], [-4.72, 2.14, 53.12], [-8.42, 0.96, 52.29], [-6.11, 0.93, 51.46], [-5.09, 3.84, 50.03], [-5.41, 1.53, 49.19], [-7.74, 1.55, 48.36], [-4.72, 2.13, 46.92], [-8.43, 0.95, 46.08], [-6.11, 0.94, 45.25], [-5.09, 3.84, 43.81], [-5.41, 1.53, 42.97], [-7.74, 1.55, 42.14], [-4.72, 2.13, 40.7], [-8.43, 0.95, 39.86], [-6.11, 0.94, 39.03], [-5.11, 3.84, 37.6], [-5.41, 1.54, 36.76], [-7.74, 1.56, 35.93], [-4.65, 2.2, 34.52], [-8.4, 0.98, 33.74], [-6.11, 0.93, 32.98], [-9.09, 0.38, 56.23], [-1.34, 5.06, 55.3], [-3.69, 5.06, 54.57], [-8.74, -1.34, 53.12], [-4.4, 4.44, 52.29], [-2.09, 4.41, 51.46], [-9.12, 0.36, 50.03], [-1.39, 5.02, 49.19], [-3.72, 5.04, 48.36], [-8.75, -1.35, 46.92], [-4.41, 4.44, 46.08], [-2.08, 4.43, 45.25], [-9.12, 0.36, 43.81], [-1.39, 5.02, 42.97], [-3.72, 5.04, 42.14], [-8.75, -1.35, 40.7], [-4.41, 4.44, 39.86], [-2.08, 4.43, 39.03], [-9.13, 0.35, 37.6], [-1.39, 5.02, 36.77], [-3.72, 5.05, 35.92], [-8.72, -1.34, 34.5], [-4.36, 4.49, 33.73], [-2.06, 4.46, 32.85]], "relaxed_positions_A": [[-4.02, 0.01, 7.77], [-6.03, -1.15, 9.04], [-6.03, -1.16, 11.84], [-4.02, 6.97, 13.11], [-6.03, -1.16, 16.21], [-4.02, -2.32, 17.48], [-4.02, -2.32, 20.27], [-6.03, -1.16, 21.54], [-4.02, -2.32, 24.64], [-6.04, -3.48, 25.88], [-8.09, -0.02, 28.67], [-4.05, -2.36, 29.88], [-6.03, 3.49, 7.77], [-8.04, 2.33, 9.04], [-8.04, 2.32, 11.84], [-4.02, 0.0, 13.11], [-8.04, 2.32, 16.21], [-6.03, 1.16, 17.48], [-6.03, 1.16, 20.27], [-8.04, 2.32, 21.54], [-6.03, 1.16, 24.64], [-8.05, -0.0, 25.9], [-2.02, 10.44, 28.74], [-6.05, 1.17, 29.81], [-2.01, 3.49, 7.77], [-4.02, 2.33, 9.04], [-4.02, 2.32, 11.84], [0.0, 0.0, 13.11], [-4.02, 2.32, 16.21], [-2.01, 1.16, 17.48], [-2.01, 1.16, 20.27], [-4.02, 2.32, 21.54], [-2.01, 1.16, 24.64], [-4.01, -0.0, 25.9], [-6.06, 3.52, 28.63], [-2.04, 1.13, 30.04], [-4.02, 6.97, 7.77], [-6.03, 5.81, 9.04], [-6.03, 5.81, 11.84], [-2.01, 3.48, 13.11], [-6.03, 5.81, 16.21], [-4.02, 4.64, 17.48], [-4.02, 4.64, 20.27], [-6.03, 5.81, 21.54], [-4.02, 4.64, 24.64], [-6.03, 3.49, 25.88], [-6.08, -3.47, 28.63], [-4.06, 4.61, 29.98], [-6.03, -3.48, 7.77], [-8.04, -4.64, 9.04], [-8.04, -4.64, 11.84], [-6.03, 3.48, 13.11], [-8.04, -4.64, 16.21], [-8.04, 4.64, 17.48], [-8.04, 4.64, 20.27], [-8.04, -4.64, 21.54], [-8.04, 4.64, 24.64], [-0.0, -0.0, 25.93], [-2.01, 3.46, 28.76], [-8.04, 4.69, 29.93], [-8.04, 0.01, 7.77], [-2.01, 5.81, 9.04], [-2.01, 5.81, 11.84], [-6.03, -3.48, 13.11], [-2.01, 5.81, 16.21], [-8.04, -2.32, 17.48], [-8.04, -2.32, 20.27], [-2.01, 5.81, 21.54], [-8.04, -2.32, 24.64], [-2.01, 3.48, 25.94], [-4.0, 6.94, 28.72], [-8.02, -2.31, 29.99], [-8.04, -6.96, 7.77], [-2.01, -1.15, 9.04], [-2.01, -1.16, 11.84], [-8.04, 0.0, 13.11], [-2.01, -1.16, 16.21], [-2.01, 8.13, 17.48], [-2.01, 8.13, 20.27], [-2.01, -1.16, 21.54], [-2.01, 8.13, 24.64], [-4.01, 6.96, 25.92], [-4.0, -0.01, 28.67], [-2.0, 8.12, 30.02], [-7.07, -1.93, 56.44], [-7.36, -4.21, 55.51], [-1.67, 2.75, 54.77], [-6.72, -3.66, 53.32], [-2.38, 2.13, 52.49], [-8.11, -4.86, 51.66], [-7.09, -1.95, 50.23], [-7.41, -4.26, 49.4], [-1.7, 2.72, 48.56], [-6.73, -3.66, 47.12], [-2.39, 2.13, 46.29], [-8.11, -4.85, 45.45], [-7.09, -1.95, 44.01], [-7.41, -4.26, 43.18], [-1.7, 2.72, 42.34], [-6.73, -3.66, 40.9], [-2.39, 2.13, 40.07], [-8.11, -4.85, 39.23], [-7.12, -1.97, 37.8], [-7.42, -4.26, 36.96], [-1.7, 2.73, 36.14], [-6.73, -3.67, 34.67], [-2.33, 2.18, 33.97], [-8.09, -4.85, 32.96], [-3.05, 1.55, 56.44], [-3.34, -0.73, 55.51], [-5.69, -0.74, 54.77], [-2.69, -0.17, 53.32], [-6.4, -1.35, 52.49], [-4.09, -1.38, 51.66], [-3.07, 1.53, 50.23], [-3.39, -0.78, 49.4], [-5.72, -0.76, 48.56], [-2.7, -0.18, 47.12], [-6.41, -1.36, 46.29], [-4.08, -1.37, 45.45], [-3.07, 1.53, 44.01], [-3.39, -0.78, 43.18], [-5.72, -0.76, 42.34], [-2.7, -0.18, 40.9], [-6.41, -1.36, 40.07], [-4.08, -1.37, 39.23], [-3.09, 1.52, 37.8], [-3.39, -0.77, 36.97], [-5.72, -0.76, 36.15], [-2.69, -0.16, 34.69], [-6.37, -1.32, 34.01], [-4.08, -1.33, 33.02], [-5.06, -4.25, 56.44], [-7.36, 3.91, 55.51], [-7.7, -6.54, 54.77], [-6.72, 4.47, 53.32], [-0.37, -0.19, 52.49], [-8.11, 3.26, 51.66], [-5.08, -4.27, 50.23], [-7.41, 3.87, 49.4], [-7.73, -6.56, 48.56], [-6.73, 4.46, 47.12], [-0.38, -0.2, 46.29], [-8.11, 3.28, 45.45], [-5.08, -4.27, 44.01], [-7.41, 3.87, 43.18], [-7.73, -6.56, 42.34], [-6.73, 4.46, 40.9], [-0.38, -0.2, 40.07], [-8.11, 3.28, 39.23], [-5.1, -4.29, 37.8], [-7.42, 3.87, 36.97], [-7.73, -6.56, 36.13], [-6.72, 4.47, 34.67], [-0.32, -0.15, 33.98], [-8.09, 3.23, 33.0], [-1.04, -0.77, 56.44], [-3.34, 7.4, 55.51], [-3.68, -3.06, 54.77], [-2.69, 7.95, 53.32], [-4.39, -3.67, 52.49], [-4.09, 6.75, 51.66], [-1.06, -0.79, 50.23], [-3.39, 7.35, 49.4], [-3.71, -3.08, 48.56], [-2.7, 7.95, 47.12], [-4.4, -3.68, 46.29], [-4.08, 6.76, 45.45], [-1.06, -0.79, 44.01], [-3.39, 7.35, 43.18], [-3.71, -3.08, 42.34], [-2.7, 7.95, 40.9], [-4.4, -3.68, 40.07], [-4.08, 6.76, 39.23], [-1.08, -0.8, 37.8], [-3.4, 7.35, 36.97], [-3.71, -3.08, 36.14], [-2.71, 7.95, 34.67], [-4.35, -3.63, 33.98], [-4.09, 6.77, 32.97], [-5.06, 3.87, 56.44], [-5.35, 1.59, 55.51], [-7.7, 1.59, 54.77], [-4.71, 2.15, 53.32], [-8.41, 0.97, 52.49], [-6.1, 0.94, 51.66], [-5.08, 3.85, 50.23], [-5.4, 1.54, 49.4], [-7.73, 1.56, 48.56], [-4.71, 2.14, 47.12], [-8.42, 0.96, 46.29], [-6.1, 0.95, 45.45], [-5.08, 3.85, 44.01], [-5.4, 1.54, 43.18], [-7.73, 1.56, 42.34], [-4.71, 2.14, 40.9], [-8.42, 0.96, 40.07], [-6.1, 0.95, 39.23], [-5.1, 3.84, 37.8], [-5.4, 1.55, 36.98], [-7.74, 1.56, 36.15], [-4.7, 2.16, 34.7], [-8.38, 0.99, 34.01], [-6.09, 0.95, 33.06], [-9.08, 0.39, 56.44], [-1.33, 5.07, 55.51], [-3.68, 5.07, 54.77], [-8.73, -1.33, 53.32], [-4.39, 4.45, 52.49], [-2.08, 4.42, 51.66], [-9.11, 0.37, 50.23], [-1.38, 5.03, 49.4], [-3.71, 5.05, 48.56], [-8.74, -1.34, 47.12], [-4.4, 4.45, 46.29], [-2.07, 4.44, 45.45], [-9.11, 0.37, 44.01], [-1.38, 5.03, 43.18], [-3.71, 5.05, 42.34], [-8.74, -1.34, 40.9], [-4.4, 4.45, 40.07], [-2.07, 4.44, 39.23], [-9.13, 0.36, 37.8], [-1.39, 5.03, 36.97], [-3.72, 5.05, 36.14], [-8.75, -1.35, 34.67], [-4.35, 4.5, 33.98], [-2.07, 4.45, 32.97]], "largest_force_eV_per_A": 0.067}, "run_times": ["structure search with the learned potential PET-MAD and D3 (228 atoms): 207 s on 16 vCPUs (Intel Xeon).", "r²SCAN+rVV10 potentials and edges of a bulk crystal in our DFT code, 2 runs (4 to 6 atoms): 8 to 9 s each on 16 vCPUs (AMD EPYC, Intel Xeon).", "HSE06 band edges of a bulk crystal in our DFT code, 2 runs (4 to 6 atoms): 8 to 13 s each on 16 vCPUs (AMD EPYC).", "r²SCAN+rVV10 relaxation of a slab in our DFT code, 3 runs (84 to 228 atoms): 49 to 2,962 s each on 16 vCPUs (AMD EPYC, Intel Xeon).", "r²SCAN+rVV10 single point of a slab in our DFT code, 3 runs (84 to 228 atoms): 100 to 537 s each on 16 vCPUs (Intel Xeon)."]}